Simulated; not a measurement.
{"formula": "Sc3Au2In", "space_group": "P-3m1", "property": "orbital make-up of the electronic states", "method": {"name": "r²SCAN, with Löwdin's projections of the states", "program": "our DFT code", "known_error": "In our tests on 61 crystals, our DFT code and VASP agreed within 0.05 eV on a centre and 1 point on a share nine times in ten, but another choice of orbitals often changes a share by 10 to 60% of itself, and typically moves a centre by 0.1 eV, or by 0.3 for an early metal's d and 0.7 for a metal's p."}, "notes": ["Our DFT code projects the states on free atoms' orbitals, made orthogonal by Löwdin's method, and our own script averages over energy, so counts and shares are approximate.", "A shell's centre is the mean energy of the middle 80% of its filled states, over all its element's atoms, and its marks are the means around their 10% and 90% points. Its count includes its share of the bonds, so a formally empty shell has one too.", "Energies are from the Fermi level, and states are counted down to −12 eV, or −17 for Sc 3d, In 5s and In 5p. A shell may have gaps between its marks, so its centre is a mean and needn't be a level. Weight in a distant band can pull a mark far out, and the centre too.", "Densities of states are of both spins, and are converged to about 5%, except beside narrow peaks and in dips. Those at the Fermi level are averaged over about 0.1 eV, so beside a steep edge they take in its tail.", "The rest of the states lies in shells that aren't named, such as most elements' outer s, or in no orbital, as between the atoms. Most metals' empty p shells aren't projected on, so their neighbours' counts and shares take in part of that weight.", "The d shell of Sc is wide enough to take in part of the neighbours' states, so its weight in the filled states and at the Fermi level can be too high.", "These states are calculated without spin–orbit coupling, which would split Au 5d and In 5p."], "caution": "The crystal's structure or ground state is in some doubt; see the notes after the results.", "values": {"filled_shells": {"Sc 3d": {"electrons_per_atom": 1.9, "centre_eV": -2.16, "lower_mark_eV": -5.6, "upper_mark_eV": -0.2}, "Au 5d": {"electrons_per_atom": 9.5, "centre_eV": -5.3, "lower_mark_eV": -5.8, "upper_mark_eV": -4.5}, "In 5s": {"electrons_per_atom": 1.3, "centre_eV": -6.14, "lower_mark_eV": -8.1, "upper_mark_eV": -2.8}, "In 5p": {"electrons_per_atom": 2.9, "centre_eV": -2.7, "lower_mark_eV": -6.0, "upper_mark_eV": -0.9}}, "states_at_the_fermi_level_per_eV_per_atom": 0.64, "mean_states_per_eV_per_atom_in_ranges_from_the_fermi_level": {"−1.5 to 0 eV": 0.56, "−0.3 to 0 eV": 0.56, "0 to 0.3 eV": 0.75, "0 to 1.5 eV": 1.02}, "shares_at_the_fermi_level_percent": {"Sc 3d": 73, "In 5p": 4, "Au 5d": 3, "the rest": 19}, "states_at_the_fermi_level_per_eV_per_atom_of_its_element": {"Sc 3d": 0.93, "Au 5d": 0.064, "In 5s": 0.016, "In 5p": 0.16}}, "structure": {"cell": {"a": 4.821, "c": 6.027}, "sites": [["Sc", "1a", 0, 0, 0], ["Sc", "2d", "1/3", "2/3", 0.2921], ["Au", "2d", "1/3", "2/3", 0.7763], ["In", "1b", 0, 0, 0.5]], "relaxed_in": "r²SCAN", "starting_structure": "a guess, made by putting other elements into another crystal's structure, and relaxing or resizing it with learned potentials"}, "ground_state": {"method": "r²SCAN", "program": "our DFT code", "energy_above_hull_meV_per_atom": 2, "magnetic_order": "none"}, "notes_on_the_results": {"notes": ["Within 1.5 eV of the Fermi level the density of states, per eV and atom and averaged over about 0.1 eV, is highest (1.35) at +0.55 eV. Within 1.5 eV of the Fermi level it is lowest (0.26) at −0.70 eV.", "The remaining notes are on the crystal's structure and ground state.", "Learned potentials relaxed some other structures of this formula and put them higher, and DFT didn't calculate them, so one may still be lower."]}, "run_times": {"this_property": ["Our DFT code, r²SCAN single point with density of states (6 atoms, 486 k-points, 2,816-point k-mesh for the density of states): 12 s on 16 vCPUs (AMD EPYC)."]}}